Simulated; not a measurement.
{"material": "Fm-3m NdTe(100) on F-43m ZnTe(110)", "family": "metals on semiconductors and insulators", "design": {"substrate": "ZnTe", "film": "NdTe", "fit": 1}, "method": "One abrupt interface between two stoichiometric slabs in vacuum, at 0 K, with the film strained to the substrate. Indices are on the axes of each space group's standard setting. Each crystal was relaxed beforehand in r²SCAN+rVV10 in VASP. The learned potential PET-MAD ranked its faces and endings, and with D3 chose the arrangement, and but for magnetic metals and some other magnets set the film's thinning and inner displacements and each slab's far face, which DFT holds as they are. r²SCAN+rVV10 in our DFT code (PAW, 480 eV, dipole correction) relaxed up to 6 Å on each side of the interface, and the same atoms of each slab alone, for up to three pairs of endings. The values are those of the pair with the highest work of separation less the cost of its two cuts, which is the potential's less what the bare slabs gain in DFT. Band edges are those of the unstrained bulk crystals in HSE06, plus any spin–orbit shift from r²SCAN in VASP, lined up by the atoms' potentials in each slab's middle, and followed to the interface along any field there.", "check_against_measurements": {"summary": "The barriers were compared with published measurements on 249 pairs, whatever face was measured and with a pair's two barriers related by its measured gap, and were 0.45 eV off for electrons and 0.53 for holes (root mean square), with the largest misses on wide gaps. Their differences between two substrates under one metal beat predicting none, though for electrons only narrowly without the gaps of over 5 eV, but those between two metals on one substrate didn't: they were 0.44 eV off against 0.38, though 70% of those measured at 0.2 eV or more had the right sign. The works were compared with those of 62 pairs, mostly from liquid drops on ceramics or glass and then raised by 28% (the median by which the solid metals' calculated surface energies exceed their liquids' measured surface tensions), and were 0.76 J/m² too high on average, most of all on nitrides, SiC and diamond, and their differences were worse than predicting none (1.04 against 0.54 J/m²). The dipole is unchecked. Where two metals' barriers were calculated to differ by 0.65 eV or more, the measured difference was typically a third of that, so a ranking of metals is the calculation's, and may not hold in real contacts. The 25 electron barriers that were calculated at 0.6 eV or less, with 1.5 eV or more for holes, were 0.5 eV too low on average. About a fifth of the library was added after this comparison: most of its magnets, ordered alloys and semimetals, every crystal of over 24 atoms, and those with Pr, Nd or a noble gas. Eleven electron barriers with those metals, seven of them Cr's, were then 0.77 eV off, or 0.43 without Cr on BN, which was 2.2 eV too low. Three more were stopped unfinished.", "properties": {"electron barrier": {"bar": "missed, with an error in a change of substrate of 0.63 eV, against a bar of 0.40 and 1.31 for predicting no change", "least_change_taken_as_resolved": "0.65 eV"}, "hole barrier": {"bar": "missed, with an error in a change of substrate of 0.80 eV, against a bar of 0.40 and 1.71 for predicting no change", "least_change_taken_as_resolved": "0.8 eV"}}, "failed": {"a barrier's change between two metals on one substrate": "an error of 0.44 eV, against a bar of 0.40 and 0.38 for predicting no change", "work of separation": "an error in a change of 1.04 J/m², against a bar of 0.45 and 0.54 for predicting no change"}}, "known_limit": "Against measurements of liquid metals on crystals with a gap, this method's works of separation did worse than predicting no change. They are those of ideal, clean faces, and can be many times the measured ones, above all on diamond, SiC and nitrides. Our DFT code often warns that a k-mesh, which is shifted off Γ, lacks the crystal's symmetry. For 107 bulk crystals with that warning, the HSE06 gaps were within 0.1 eV of VASP's. Its effect on the slabs is untested.", "warnings": ["The 4f electrons of Nd are held in the core, as for a trivalent atom, by pslibrary's PAW files with an added f projector that was set by agreement with VASP.", "Nothing tests how far the two crystals would react in time, or whether this interface could be grown. Other faces, endings or oxygen contents can give very different values."], "caution": "Some of these results are doubtful; see the notes after them.", "substrate": {"formula": "ZnTe", "space_group": "F-43m", "lattice_lengths_A": [6.085, 6.085, 6.085], "face": "(110)", "cells_in_the_ending": 1, "outer_planes_before_relaxing": "ZnTe, ZnTe at 2.2 Å", "on_the_relaxed_bare_face": "each element's outermost atom lies at a depth of 0.0 Å for Te and 0.7 Å for Zn", "hse06_gap_eV": 2.03, "r2scan_rvv10_gap_without_spin_orbit_coupling_eV": 1.83, "spin_orbit_coupling_included": true, "bare_ionisation_energy_eV": 5.37, "bare_electron_affinity_eV": 3.34}, "film": {"formula": "NdTe", "space_group": "Fm-3m", "lattice_lengths_A": [6.339, 6.339, 6.339], "face": "(100)", "cells_in_the_ending": 1, "outer_planes_before_relaxing": "NdTe, NdTe at 3.2 Å", "on_the_relaxed_bare_face": "each element's outermost atom lies at a depth of 0.0 Å for Te and 0.6 Å for Nd", "note": "The lattice lengths are the unstrained crystal's, and the bare levels the strained film's.", "bare_work_function_eV": 3.23}, "fit": "4 cells of NdTe(100) on 3 of ZnTe(110), with [001] along [001], in 78.6 Å² and 86 atoms; the film is strained by +1.8% and −4.0% in the plane and +0.5% along its normal", "values": {"electron_barrier_eV": 0.66, "hole_barrier_eV": 1.38, "work_of_separation_J_per_m2": 0.57, "shortest_distance_across_A": 3.01, "interface_dipole_eV": -0.76}, "standard_errors": {}, "definitions": {"electron_barrier_eV": "The substrate's conduction edge less the Fermi level.", "hole_barrier_eV": "The Fermi level less the substrate's valence edge.", "work_of_separation_J_per_m2": "The energy to part the interface into two relaxed slabs, with the film still strained.", "shortest_distance_across_A": "The shortest distance between an atom of the substrate and one of the film.", "interface_dipole_eV": "How far joining raises the film's levels against the substrate's, from where a common vacuum level puts them."}, "search": ["the learned potential PET-MAD, with D3's dispersion, relaxed 32 placings, and has a work of separation of 0.68 J/m² for this one", "ZnTe ends, before relaxing and in one cell of its face, in ZnTe, ZnTe at 2.2 Å", "NdTe ends, before relaxing and in one cell of its face, in NdTe, NdTe at 3.2 Å", "the potential has no spin, and was given La in place of Nd"], "other_endings": [], "bonding": "shortest distance across 3.01 Å (Nd–Zn, the film's atom first); contacts within 1.17 times their covalent radii and 0.7 Å of both atoms' shortest: Nd–Zn 5.1 per nm² at 3.01–3.26 Å, Nd–Te 7.6 per nm² at 3.16–3.46 Å", "structure": {"cell_A": [[0.0, 6.085, 0.0], [-12.909, 0.0, 0.0], [0.0, 0.0, 44.8]], "symbols": "Zn Te Zn Te Zn Te Zn Te Zn Te Zn Te Zn Te Zn Te Zn Te Zn Te Zn Te Zn Te Zn Te Zn Te Zn Te Zn Te Zn Te Zn Te Zn Te Zn Te Zn Te Zn Te Zn Te Zn Te Zn Te Zn Te Zn Te Nd Te Nd Te Nd Te Nd Te Nd Te Nd Te Nd Te Nd Te Nd Te Nd Te Nd Te Nd Te Nd Te Nd Te Nd Te Nd Te", "substrate_atoms": 54, "positions_from_the_learned_potential_A": [[-8.61, 5.62, 7.76], [-6.46, 4.4, 7.03], [-6.46, 3.06, 9.29], [-8.61, 1.53, 9.4], [-8.61, 6.07, 11.55], [-6.45, 4.55, 11.5], [-6.45, 3.04, 13.67], [-8.61, 1.52, 13.67], [-8.61, 0.0, 15.82], [-6.45, 4.56, 15.82], [-6.45, 3.04, 17.97], [-8.61, 1.52, 17.97], [-8.61, 0.03, 20.12], [-6.46, 4.58, 20.14], [-6.61, 3.03, 22.26], [-8.67, 1.46, 22.33], [-8.97, 0.52, 24.93], [-6.32, 4.4, 24.57], [-4.31, 5.62, 7.76], [-2.15, 4.4, 7.03], [-2.15, 3.06, 9.29], [-4.31, 1.53, 9.4], [-4.3, 6.07, 11.55], [-2.15, 4.55, 11.5], [-2.15, 3.04, 13.67], [-4.3, 1.52, 13.67], [-4.3, 0.0, 15.82], [-2.15, 4.56, 15.82], [-2.15, 3.04, 17.97], [-4.3, 1.52, 17.97], [-4.32, 0.0, 20.1], [-2.15, 4.59, 20.1], [-2.01, 2.99, 22.15], [-4.31, 1.64, 22.23], [-4.29, 5.74, 23.82], [-2.11, 4.47, 24.34], [-0.01, 5.62, 7.76], [-10.76, 4.4, 7.03], [-10.76, 3.06, 9.29], [-0.0, 1.53, 9.4], [-12.91, 6.07, 11.55], [-10.76, 4.55, 11.5], [-10.76, 3.04, 13.67], [0.0, 1.52, 13.67], [0.0, 0.0, 15.82], [-10.76, 4.56, 15.82], [-10.76, 3.04, 17.97], [0.0, 1.52, 17.97], [-12.87, 6.06, 20.08], [-10.74, 4.56, 20.11], [-10.8, 3.05, 22.22], [-12.89, 1.41, 22.29], [-11.59, 1.38, 24.72], [-10.84, 4.33, 24.56], [-0.58, 2.7, 37.25], [-0.58, 5.74, 37.77], [-0.58, 5.74, 34.38], [-0.58, 2.69, 34.15], [-0.58, 2.69, 30.97], [-0.58, 5.74, 30.97], [-0.34, 5.68, 26.69], [-0.66, 2.65, 27.71], [-7.03, 2.7, 37.25], [-7.03, 5.74, 37.77], [-7.03, 5.74, 34.38], [-7.03, 2.69, 34.15], [-7.03, 2.68, 31.05], [-7.01, 5.73, 30.9], [-7.1, 5.77, 27.4], [-6.95, 2.71, 27.88], [-3.81, 5.74, 37.25], [-3.81, 2.7, 37.77], [-3.8, 2.69, 34.38], [-3.8, 5.74, 34.15], [-3.79, 5.76, 30.97], [-3.8, 2.72, 30.97], [-3.9, 2.96, 26.58], [-3.75, 5.96, 27.68], [-10.26, 5.74, 37.25], [-10.26, 2.7, 37.77], [-10.26, 2.69, 34.38], [-10.26, 5.74, 34.15], [-10.25, 5.72, 31.08], [-10.26, 2.68, 30.92], [-10.21, 2.59, 27.17], [-10.29, 5.65, 27.99]], "relaxed_positions_A": [[-8.61, 5.62, 7.76], [-6.46, 4.4, 7.03], [-6.46, 3.06, 9.29], [-8.61, 1.53, 9.4], [-8.61, 6.07, 11.55], [-6.45, 4.55, 11.5], [-6.45, 3.04, 13.67], [-8.61, 1.52, 13.67], [-8.61, 0.0, 15.82], [-6.45, 4.56, 15.82], [-6.45, 3.04, 17.97], [-8.61, 1.52, 17.97], [-8.6, 0.02, 20.14], [-6.46, 4.56, 20.15], [-6.57, 3.02, 22.29], [-8.66, 1.46, 22.33], [-8.94, 0.53, 24.93], [-6.27, 4.34, 24.61], [-4.31, 5.62, 7.76], [-2.15, 4.4, 7.03], [-2.15, 3.06, 9.29], [-4.31, 1.53, 9.4], [-4.3, 6.07, 11.55], [-2.15, 4.55, 11.5], [-2.15, 3.04, 13.67], [-4.3, 1.52, 13.67], [-4.3, 0.0, 15.82], [-2.15, 4.56, 15.82], [-2.15, 3.04, 17.97], [-4.3, 1.52, 17.97], [-4.3, -0.01, 20.11], [-2.14, 4.56, 20.12], [-2.02, 2.99, 22.22], [-4.3, 1.59, 22.23], [-4.26, 5.72, 23.87], [-2.13, 4.4, 24.44], [-0.01, 5.62, 7.76], [-10.76, 4.4, 7.03], [-10.76, 3.06, 9.29], [-0.0, 1.53, 9.4], [-12.91, 6.07, 11.55], [-10.76, 4.55, 11.5], [-10.76, 3.04, 13.67], [0.0, 1.52, 13.67], [0.0, 0.0, 15.82], [-10.76, 4.56, 15.82], [-10.76, 3.04, 17.97], [0.0, 1.52, 17.97], [-12.87, 6.06, 20.11], [-10.73, 4.56, 20.11], [-10.81, 3.04, 22.24], [-12.89, 1.39, 22.33], [-11.52, 1.33, 24.7], [-10.82, 4.33, 24.56], [-0.61, 2.74, 37.12], [-0.61, 5.79, 37.63], [-0.6, 5.78, 34.24], [-0.6, 2.74, 34.02], [-0.61, 2.72, 30.92], [-0.59, 5.76, 30.84], [-0.28, 5.66, 26.7], [-0.63, 2.64, 27.7], [-7.06, 2.74, 37.12], [-7.06, 5.79, 37.63], [-7.06, 5.78, 34.24], [-7.06, 2.74, 34.02], [-7.03, 2.72, 30.98], [-7.04, 5.77, 30.83], [-7.12, 5.81, 27.34], [-7.04, 2.75, 27.86], [-3.83, 5.79, 37.12], [-3.83, 2.74, 37.63], [-3.83, 2.74, 34.24], [-3.83, 5.78, 34.02], [-3.8, 5.81, 30.92], [-3.82, 2.77, 30.8], [-3.99, 3.07, 26.74], [-3.78, 6.04, 27.67], [-10.29, 5.79, 37.12], [-10.29, 2.74, 37.63], [-10.28, 2.74, 34.24], [-10.28, 5.78, 34.02], [-10.28, 5.76, 31.02], [-10.27, 2.71, 30.84], [-10.23, 2.57, 27.12], [-10.28, 5.64, 27.96]], "largest_force_eV_per_A": 0.064}, "notes_on_the_results": {"warnings": ["The joined cell has rearranged, moving an atom of Zn in ZnTe by 2.0 Å, and another search could end elsewhere."]}, "run_times": ["structure search with the learned potential PET-MAD and D3 (86 atoms): 151 s on 16 vCPUs (Intel Xeon).", "r²SCAN+rVV10 potentials and edges of a bulk crystal in our DFT code (2 atoms): 4 s on 16 vCPUs (AMD EPYC).", "HSE06 band edges of a bulk crystal in our DFT code (2 atoms): 26 s on 16 vCPUs (Intel Xeon).", "r²SCAN+rVV10 relaxation of a slab in our DFT code, 3 runs (32 to 86 atoms): 55 to 448 s each on 16 vCPUs (Intel Xeon).", "r²SCAN+rVV10 single point of a slab in our DFT code, 3 runs (32 to 86 atoms): 128 to 386 s each on 16 vCPUs (Intel Xeon)."]}